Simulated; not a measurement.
{"formula": "YBi2O4At", "space_group": "P4/mmm", "property": "orbital make-up of the electronic states", "method": {"name": "r²SCAN, with Löwdin's projections of the states", "program": "our DFT code", "known_error": "In our tests on 61 crystals, our DFT code and VASP agreed within 0.05 eV on a centre and 1 point on a share nine times in ten, but another choice of orbitals often changes a share by 10 to 60% of itself, and typically moves a centre by 0.1 eV, or by 0.3 for an early metal's d and 0.7 for a metal's p."}, "notes": ["Our DFT code projects the states on free atoms' orbitals, made orthogonal by Löwdin's method, and our own script averages over energy, so counts and shares are approximate.", "A shell's centre is the mean energy of the middle 80% of its filled states, over all its element's atoms, and its marks are the means around their 10% and 90% points. Its count includes its share of the bonds, so a formally empty shell has one too.", "What a shell has below the lowest energy that is counted, as in the 2s bands of N, O and F, is left out, so its count can be short.", "Energies are from the valence-band top, and states are counted down to −12 eV, or −17 for Bi 6s. A shell may have gaps between its marks, so its centre is a mean and needn't be a level. Weight in a distant band can pull a mark far out, and the centre too.", "The shares of the highest filled and the lowest empty state are means over any states that are degenerate with them. Those within 0.3 eV can differ, since a flatter band nearby can outweigh that state.", "The rest of the states lies in shells that aren't named, such as most elements' outer s, or in no orbital, as between the atoms. Most metals' empty p shells aren't projected on, so their neighbours' counts and shares take in part of that weight.", "The d shell of Y is wide enough to take in part of the neighbours' states, so its weight in the filled states can be too high.", "These states are calculated without spin–orbit coupling, which would split At 6p and Bi 6p, and could mix or swap the make-up of the band edges.", "The remaining notes are on the crystal's structure and ground state.", "Nearly all the compounds of At from which the hull is built are copies of like elements' compounds, so a missing competing phase is likelier than usual.", "Spin–orbit coupling, left out unless a result names it, is strong in At. In our r²SCAN tests it raised four astatides' formation energies by 0.2 eV per At atom, lowered KAtF₄'s by as much, and narrowed the astatides' gaps by up to 0.9 eV.", "The ground state's two gaps alone don't show whether spin–orbit coupling has inverted the bands.", "With spin–orbit coupling a gap in r²SCAN is usually too narrow, unless the bands are inverted, so it needn't be nearer the real one than the gap without."], "structure": {"cell": {"a": 3.924, "c": 9.844}, "sites": [["Y", "1a", 0, 0, 0], ["Bi", "2h", 0.5, 0.5, 0.2496], ["O", "4i", 0, 0.5, 0.1392], ["At", "1b", 0, 0, 0.5]], "relaxed_in": "r²SCAN", "starting_structure": "a guess, made by putting other elements into another crystal's structure, with its cell estimated from like compounds, by learned potentials and a fit to DFT's volumes"}, "values": {"filled_shells": {"Y 4d": {"electrons_per_atom": 1.1, "centre_eV": -3.93, "lower_mark_eV": -5.8, "upper_mark_eV": -2.2}, "Bi 6s": {"electrons_per_atom": 1.7, "centre_eV": -9.37, "lower_mark_eV": -11.0, "upper_mark_eV": -2.2}, "Bi 6p": {"electrons_per_atom": 1.5, "centre_eV": -4.33, "lower_mark_eV": -5.5, "upper_mark_eV": -2.2}, "O 2p": {"electrons_per_atom": 5.0, "centre_eV": -3.38, "lower_mark_eV": -5.8, "upper_mark_eV": -1.9}, "At 6p": {"electrons_per_atom": 5.4, "centre_eV": -1.86, "lower_mark_eV": -3.9, "upper_mark_eV": -0.6}}, "shares_within_0.3_eV_of_the_valence_band_top_percent": {"At 6p": 96, "O 2p": 2, "Bi 6p": 1, "the rest": 1}, "shares_within_0.3_eV_of_the_conduction_band_bottom_percent": {"Bi 6p": 75, "At 6p": 4, "O 2p": 2, "Y 4d": 2, "Bi 6s": 2, "the rest": 14}, "shares_of_the_highest_filled_state_percent": {"At 6p": 99, "the rest": 1}, "shares_of_the_lowest_empty_state_percent": {"Bi 6p": 80, "Y 4d": 2, "Bi 6s": 2, "O 2p": 1, "the rest": 15}}, "ground_state": {"method": "r²SCAN", "program": "our DFT code", "energy_above_hull_meV_per_atom": 0, "magnetic_order": "none"}, "notes_on_the_results": {"notes": ["The remaining notes are on the crystal's structure and ground state.", "At its size, the gap in r²SCAN is typically 20 to 40% too narrow, by our tests, and can be under half the real one."]}, "run_times": {"this_property": ["Our DFT code, r²SCAN single point with density of states (8 atoms, 192 k-points, 1,176-point k-mesh for the density of states): 14 s on 16 vCPUs (Intel Xeon)."]}}